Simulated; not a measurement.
{"property": "nucleation of a metal on a surface: a small cluster, flat against heaped", "metal": "Co", "atoms": 2, "substrate": "α-cristobalite SiO₂(101) with 4.9 Si–H per nm²", "series": ["Co clusters on α-cristobalite SiO₂(101) with 4.9 Si–H per nm², by the number of atoms", "Clusters of 2 atoms on α-cristobalite SiO₂(101) with 4.9 Si–H per nm², by the metal", "Clusters of 2 Co atoms, by the substrate"], "slab": "The slab was cut from the bulk crystal, with two sheets of tetrahedra. Its lowest layers are held at the bulk's places, and their cut bonds are capped with H. Its top was annealed with the learned potential PET-MAD-S 1.6, and r²SCAN+rVV10 then chose among several forms. Its cell has 104 atoms.", "method": "Plane-wave PAW DFT, with a dipole correction, a 2×2 k-mesh and 0.03 eV of Gaussian smearing, from which the energies are extrapolated to none. r²SCAN+rVV10 (cutoff 570 eV) chose the structures. PBEsol (510 eV) and rev-vdW-DF2 (510 eV) relaxed those again wherever they give a value, with no wider search. All are on r²SCAN+rVV10's lattice. HSE06+D3(BJ) (510 eV) gives single points on r²SCAN+rVV10's structures. In the DFT code each final energy had a search for lower electronic states with collinear spins, which doesn't try every magnetic order. There is no spin–orbit, zero-point or thermal term, and no vibrations were calculated. The free atom is in each method's lowest state, which needn't be the real atom's.", "search": "The learned potentials PET-MAD-S v1.6.0 and PET-OMat-S v1.0.0 (with D3) and a third one relaxed 350 random, grown and altered starts, and any that split or came within 4.3 Å of its periodic image was dropped. r²SCAN+rVV10 at 450 eV on a 1×1 k-mesh shifted off Γ began to relax 19 of their low structures, and went on with 9, of which 5 had the full settings. A potential also chose some of the relaxations' steps, but every structure here ends on DFT's own forces (at most 0.06 eV/Å, or 0.08 in the other relaxed methods).", "definitions": "A cluster is heaped if an atom sits on top of others, or stands over 1.2 Å above one and clearly further from the slab, so an upright one counts. Any other is called flat, and can be tilted, puckered or even three-dimensional. Either may be a saddle. One under which a bond of the slab has parted counts apart, as reacted. Reactions, alloying and defects weren't searched for. But for their difference, the energies are of the lower of flat and heaped, and a positive binding is a gain.", "known_errors": "This method missed our own marks against measurements. In r²SCAN+rVV10, dimers' binding on metals had a median error of 47% (0.09 eV; always guessing the measured median gives 34%), too strong in 6 of 14, with the right sign in 10 of 11 changes over 0.1 eV. Lone atoms' binding, nearly all on metals, had a median error of 26% (0.53 eV; always guessing the measured median gives 15%), too strong in 21 of 26, with the right sign in 48 of 62 changes over 0.1 eV. Whether the flat cluster of six is the lower gave the observed wetting in 50 of 59 pairs, and wrongly said 'wets' in 9 and 'does not wet' in 0, while guessing that metals alone are wetted gets 50. No nitride, silica or passivated face was among these. A search of twice the effort from another seed, on 25 random pairs of this sort, ended over 0.1 eV lower for 8 of 129 structures and as much higher for 1 (by at most 1.2 eV, or 11% of that one's binding against free atoms). It found 6 forms that the first hadn't, and missed 3. With a denser mesh (and a metal one layer thicker) or a wider sheet, the binding per atom of 12 clusters of four against free atoms moved by at most 0.09 eV (2%). Heaped less flat moved by at most 0.11 eV (10% of its mean size), but for one case whose new search missed the lowest heap, by 2.0 eV.", "doubts": ["Some of these results are doubtful; see the notes after them."], "energies_eV": {"heaped less flat, for the whole cluster (positive if flat is lower)": {"r²SCAN+rVV10": 0.13, "HSE06+D3(BJ)": 0.16}, "binding per atom, against lone adatoms": {"r²SCAN+rVV10": 1.16, "PBEsol": 1.73, "rev-vdW-DF2": 1.55, "HSE06+D3(BJ)": 0.93}, "binding of the last atom, against a lone adatom": {"r²SCAN+rVV10": 2.32, "PBEsol": 3.46, "rev-vdW-DF2": 3.1, "HSE06+D3(BJ)": 1.86}, "energy per atom over the bulk metal": {"r²SCAN+rVV10": 3.3, "PBEsol": 3.67, "rev-vdW-DF2": 3.42}, "binding per atom, against free atoms": {"r²SCAN+rVV10": 1.6, "PBEsol": 2.15, "rev-vdW-DF2": 1.75, "HSE06+D3(BJ)": 0.99}}, "agreement_on_the_sign": {"heaped less flat, for the whole cluster (positive if flat is lower)": "all 2 methods agree", "binding per atom, against lone adatoms": "all 4 methods agree"}, "changes_of_form": ["In PBEsol the heaped cluster reacted with the surface.", "In rev-vdW-DF2 the heaped cluster reacted with the surface.", "Of the flat structures that r²SCAN+rVV10 followed, 3 reacted with the surface. So the one that is given may be barely stable, or a saddle."], "reacted_over_the_lowest_intact_in_r²SCAN+rVV10_eV": -0.45, "structures_in_r²SCAN+rVV10": {"surface_cell_ang": [[12.86, 0.0], [-2.05, 12.69]], "flat": {"shape": "a line", "raised_atoms": 0, "distances_between_neighbours_ang": [2.19], "each_atom's_nearest_in_the_slab_ang": ["O 2.30", "H 1.58, Si 2.20"], "heights_over_the_clean_slab's_highest_atom_but_H_ang": [1.92, 1.78], "largest_move_of_a_slab_atom_but_H_ang": 0.26, "bader_charge_e": 0.09, "atoms'_Hirshfeld_moments_muB": [2.3, 1.7], "moment_of_the_cell_muB": 4.0, "highest_filled_and_lowest_empty_level_on_the_mesh_from_the_vacuum_eV": [-4.49, -2.92], "binding_within_the_cluster_lifted_off_and_frozen_eV": 2.01, "binding_of_that_frozen_cluster_to_the_slab_eV": 1.18, "distance_to_its_periodic_image_ang": 10.7, "atoms_from_its_middle_ang": ["Co -0.01 -1.09 0.07", "Co 0.01 1.09 -0.07"], "nearest_slab_atoms_ang": ["H -0.14 2.32 -1.04", "Si 0.12 1.09 -2.27", "O -0.11 -2.41 -1.82", "O 1.09 -0.18 -2.67", "O -1.37 0.72 -2.84", "Si 0.91 -1.75 -2.93", "H -1.54 -3.96 -0.51", "Si -1.39 -3.44 -1.88"]}, "heaped": {"shape": "a line", "raised_atoms": 1, "distances_between_neighbours_ang": [2.2], "each_atom's_nearest_in_the_slab_ang": ["H 2.70", "H 1.53, O 2.12, Si 2.26"], "heights_over_the_clean_slab's_highest_atom_but_H_ang": [2.96, 0.78], "largest_move_of_a_slab_atom_but_H_ang": 0.46, "bader_charge_e": 0.14, "atoms'_Hirshfeld_moments_muB": [2.5, 1.6], "moment_of_the_cell_muB": 4.0, "highest_filled_and_lowest_empty_level_on_the_mesh_from_the_vacuum_eV": [-4.42, -2.79], "binding_within_the_cluster_lifted_off_and_frozen_eV": 2.01, "binding_of_that_frozen_cluster_to_the_slab_eV": 1.06, "distance_to_its_periodic_image_ang": 12.8, "atoms_from_its_middle_ang": ["Co -0.08 0.11 1.09", "Co 0.08 -0.11 -1.09"], "nearest_slab_atoms_ang": ["H 1.42 -0.82 -0.95", "O -1.59 0.10 -2.39", "Si 1.06 -1.58 -2.49", "O 1.42 1.80 -2.78", "O -0.32 -2.08 -3.24", "Si -1.78 -1.44 -2.99", "H 1.15 2.76 -0.44", "O 1.94 -0.68 -3.55", "Si -2.51 1.48 -2.37", "H -2.50 2.00 -1.00"]}, "reacted": {"shape": "a line", "distances_between_neighbours_ang": [2.31], "each_atom's_nearest_in_the_slab_ang": ["H 1.58, Si 2.14", "H 1.75, O 2.25, O 2.35"], "heights_over_the_clean_slab's_highest_atom_but_H_ang": [2.1, 0.67], "slab_bonds_parted": {"H–Si": 1}, "largest_move_of_a_slab_atom_but_H_ang": 0.45, "bader_charge_e": 0.14, "atoms'_Hirshfeld_moments_muB": [1.9, 2.0], "moment_of_the_cell_muB": 4.0, "highest_filled_and_lowest_empty_level_on_the_mesh_from_the_vacuum_eV": [-4.22, -2.55], "distance_to_its_periodic_image_ang": 11.2, "atoms_from_its_middle_ang": ["Co 0.15 0.89 0.72", "Co -0.15 -0.89 -0.72"], "nearest_slab_atoms_ang": ["H 0.65 2.36 0.41", "H 0.51 -2.51 -0.66", "Si 0.75 1.55 -1.23", "O 0.87 0.25 -2.36", "O -2.13 -1.42 -1.88", "Si 0.62 -3.18 -2.04", "Si 2.03 -0.72 -2.93", "O 1.41 -2.22 -3.07", "O -0.37 2.52 -1.93", "Si -3.05 -0.05 -1.87", "H -3.13 0.47 -0.49", "O 2.21 2.28 -1.47", "O -0.86 -3.59 -2.56"]}}, "states_in_HSE06+D3(BJ)": {"flat": {"moment_of_the_cell_muB": 4.0, "highest_filled_and_lowest_empty_level_on_the_mesh_from_the_vacuum_eV": [-4.64, -2.03]}, "heaped": {"moment_of_the_cell_muB": 4.0, "highest_filled_and_lowest_empty_level_on_the_mesh_from_the_vacuum_eV": [-4.51, -1.88]}, "clean slab": {"band_edges_from_the_vacuum_on_a_2x2_mesh_through_Gamma_eV": [-8.93, -0.38]}, "D3's_part_of_heaped_less_flat_which_can_jump_with_coordination_eV": -0.02}, "lone_adatom": {"binding_against_the_free_atom_eV": {"r²SCAN+rVV10": 0.44, "PBEsol": 0.42, "rev-vdW-DF2": 0.2, "HSE06+D3(BJ)": 0.06}, "in_r²SCAN+rVV10": {"each_atom's_nearest_in_the_slab_ang": ["O 2.29, O 2.49"], "heights_over_the_clean_slab's_highest_atom_but_H_ang": [1.13], "largest_move_of_a_slab_atom_but_H_ang": 0.17, "bader_charge_e": 0.11, "atoms'_Hirshfeld_moments_muB": [2.7], "moment_of_the_cell_muB": 3.0, "highest_filled_and_lowest_empty_level_on_the_mesh_from_the_vacuum_eV": [-3.62, -2.09]}}, "free_atom's_unpaired_electrons": {"r²SCAN+rVV10": 3.0, "PBEsol": 3.0, "rev-vdW-DF2": 3.0, "HSE06+D3(BJ)": 3.0}, "bulk_metal_cohesive_energy_eV": {"r²SCAN+rVV10": 4.89, "PBEsol": 5.82, "rev-vdW-DF2": 5.17}, "fcc_Co_over_the_hcp_that_is_the_reference_eV": {"r²SCAN+rVV10": -0.04, "PBEsol": 0.02, "rev-vdW-DF2": 0.02}, "clean_slab_in_r²SCAN+rVV10": {"band_edges_from_the_vacuum_on_a_2x2_mesh_through_Gamma_eV": [-8.14, -0.75]}, "notes_on_the_results": {"doubts": ["With 1 and 2 Co a reacted structure lies lower in r²SCAN+rVV10, so the intact ones that the energies use are only metastable.", "The program questioned the state or energy of the lone adatom in HSE06+D3(BJ) (dispersion_reference_change)."]}, "run_times": ["relaxations with a learned potential, and not DFT, 6 runs (105 to 106 atoms): 1 to 10 s each on one shared H100.", "search for a cluster's structures on the learned potential PET-MAD-S v1.6.0, 2 runs (105 to 106 atoms): 415 to 618 s each on 8 vCPUs (AMD EPYC, Intel Xeon).", "search for a cluster's structures on the learned potential PET-OMat-S v1.0.0, 2 runs (105 to 106 atoms): 355 to 554 s each on 8 vCPUs (AMD EPYC, Intel Xeon).", "r²SCAN+rVV10 points of a first look at a cluster, in the DFT code, 11 runs (105 to 106 atoms): 104 to 1,746 s each on 8 vCPUs (AMD EPYC, AMD EPYC 9755, Intel Xeon).", "r²SCAN+rVV10 points of a first look at a cluster (first steps chosen on PET-MAD-S v1.6.0, corrected to them), in the DFT code, 9 runs (105 to 106 atoms): 117 to 424 s each on 8 vCPUs (AMD EPYC, Intel Xeon).", "r²SCAN+rVV10 points of a first look at a cluster (first steps chosen on PET-OMat-S v1.0.0, corrected to them), in the DFT code, 9 runs (105 to 106 atoms): 165 to 720 s each on 8 vCPUs (AMD EPYC, AMD EPYC 9755, Intel Xeon).", "r²SCAN+rVV10 points that relax a cluster, in the DFT code, 9 runs (105 to 106 atoms): 348 to 5,023 s each on 8 vCPUs (AMD EPYC, Intel Xeon).", "r²SCAN+rVV10 points that relax a cluster (first steps chosen on PET-OMat-S v1.0.0, corrected to them), in the DFT code (106 atoms): 1,474 s on 8 vCPUs (Intel Xeon).", "r²SCAN+rVV10 points that relax a cluster (first steps chosen on PET-MAD-S v1.6.0, corrected to them), in the DFT code, 3 runs (105 to 106 atoms): 683 to 840 s each on 8 vCPUs (AMD EPYC, Intel Xeon).", "r²SCAN+rVV10 points that relax a cluster, with the search for lower states, in the DFT code, 6 runs (105 to 106 atoms): 333 to 1,989 s each on 16 vCPUs (AMD EPYC, Intel Xeon).", "r²SCAN+rVV10 points that relax a cluster, with the search for lower states (first steps chosen on PET-OMat-S v1.0.0, corrected to them), in the DFT code (106 atoms): 3,280 s on 16 vCPUs (Intel Xeon).", "PBEsol points that relax a cluster, with the search for lower states, in the DFT code, 3 runs (105 to 106 atoms): 384 to 508 s each on 16 vCPUs (AMD EPYC, Intel Xeon).", "rev-vdW-DF2 points that relax a cluster, with the search for lower states, in the DFT code, 3 runs (105 to 106 atoms): 181 to 1,367 s each on 16 vCPUs (AMD EPYC, Intel Xeon).", "HSE06+D3(BJ) single point of a cluster on its slab, with the search for lower states, in the DFT code, 2 runs (105 to 106 atoms): 67 to 137 s each on one H100.", "r²SCAN+rVV10 single points of a cluster lifted off its slab, with the search for lower states, in the DFT code, 2 runs (2 atoms): 417 to 633 s each on 8 vCPUs (Intel Xeon).", "HSE06+D3(BJ) single point of a cluster on its slab, with the search for lower states, in the DFT code (106 atoms): 4,862 s on 32 vCPUs (Intel Xeon).", "r²SCAN+rVV10 relaxation of a clean slab (104 atoms): 216 s on 16 vCPUs (Intel Xeon).", "test of whether clusters break a slab's bonds, on the learned potential PET-MAD-S v1.6.0 (108 atoms): 171 s on 4 vCPUs (Intel Xeon).", "test of whether clusters break a slab's bonds, on the learned potential PET-OMat-S v1.0.0 (108 atoms): 122 s on 4 vCPUs (Intel Xeon).", "drawing of a cluster's random starts, 14 runs (105 to 110 atoms): 2 to 3 s each on 4 vCPUs (AMD EPYC, Intel Xeon).", "r²SCAN+rVV10 points that relax a cluster, with the search for lower states (first steps chosen on PET-MAD-S v1.6.0, corrected to them), in the DFT code (105 atoms): 213 s on 16 vCPUs (AMD EPYC).", "PBEsol relaxation of a clean slab, 2 runs (104 atoms): 31 to 261 s each on 16 vCPUs (AMD EPYC, AMD EPYC 9755).", "rev-vdW-DF2 relaxation of a clean slab, 2 runs (104 atoms): 123 to 143 s each on 16 vCPUs (AMD EPYC, AMD EPYC 9755).", "r²SCAN+rVV10 single point of a clean slab, with the search for lower states, in the DFT code (104 atoms): 122 s on 16 vCPUs (AMD EPYC).", "r²SCAN+rVV10 states of a free atom in the DFT code (1 atoms): 275 s on 8 vCPUs (AMD EPYC).", "r²SCAN+rVV10 relaxation of a bulk metal in the DFT code, 2 runs (1 to 2 atoms): 14 to 17 s each on 8 vCPUs (AMD EPYC).", "r²SCAN+rVV10 single point of a clean slab, for its band edges, in the DFT code (104 atoms): 17 s on 32 vCPUs (Intel Xeon).", "PBEsol single point of a clean slab, with the search for lower states, in the DFT code (104 atoms): 140 s on 16 vCPUs (AMD EPYC 9755).", "PBEsol states of a free atom in the DFT code (1 atoms): 52 s on 8 vCPUs (AMD EPYC).", "PBEsol relaxation of a bulk metal in the DFT code, 2 runs (1 to 2 atoms): 7 to 13 s each on 8 vCPUs (AMD EPYC).", "rev-vdW-DF2 single point of a clean slab, with the search for lower states, in the DFT code (104 atoms): 222 s on 16 vCPUs (Intel Xeon).", "rev-vdW-DF2 states of a free atom in the DFT code (1 atoms): 67 s on 8 vCPUs (AMD EPYC).", "rev-vdW-DF2 relaxation of a bulk metal in the DFT code, 2 runs (1 to 2 atoms): 10 to 15 s each on 8 vCPUs (AMD EPYC).", "HSE06+D3(BJ) single point of a clean slab, with the search for lower states, in the DFT code (104 atoms): 1,295 s on 32 vCPUs (AMD EPYC 9755).", "HSE06+D3(BJ) states of a free atom in the DFT code (1 atoms): 136 s on 8 vCPUs (AMD EPYC).", "HSE06+D3(BJ) single point of a clean slab, for its band edges, in the DFT code (104 atoms): 117 s on 32 vCPUs (AMD EPYC 9755)."]}